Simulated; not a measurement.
{"series": "Adsorption of fluorinating gases on bare anatase TiO₂(101)", "what_changes": "the gas", "about": "These values are gathered from the members' own records, and the series may have further members that aren't given here. A pair of members is compared in the methods that have both. The methods disagree on it if two put it in opposite orders, each by more than any stated margin, and it's otherwise too close to tell if one is within that margin. Signs are counted likewise. A percentage is null where the mean size is within the margin. Agreement between methods doesn't show that they're right.", "quantities": [{"quantity": "adsorption energy, in eV", "methods_and_checks": ["Plane-wave PAW DFT, with one adsorbate in a periodic slab's cell. A learned potential proposed the poses, r²SCAN+rVV10 relaxed the best, and the other functionals took its lowest structure, which they relaxed again on metals and left as it was elsewhere, so another form may be lower in them. Each value is for the lowest structure found in which the adsorbate stays whole, counted from the clean slab and the free adsorbate, and is negative for binding. A member that reacted in every start, or in effect in its lowest structure, is missing. Reactions weren't searched for and no barrier was calculated, so a member with no remark on a lower product may be only metastable too. Members can also differ in their cell, as each one's coverage shows, and unlike surfaces in their slab's thickness and in how fully they're ended."], "members": [{"member": "HF", "note": "0.9 per nm²; F bonded to the surface's Ti at 2.38 Å, hydrogen-bonded; its class is unchecked against measurements", "r²SCAN+rVV10": -0.7, "rev-vdW-DF2": -0.57, "RPBE-D3": -0.5, "HSE06-D3": -0.56, "ωB97M-V": -0.63}, {"member": "F2", "note": "0.9 per nm²; F bonded to the surface's Ti at 2.35 Å; the search also met a lower product of a reaction, at -3.63 eV in r²SCAN+rVV10; its class is unchecked against measurements", "r²SCAN+rVV10": -0.3, "rev-vdW-DF2": -0.26, "RPBE-D3": -0.12, "HSE06-D3": -0.04, "ωB97M-V": -0.09}, {"member": "NF3", "note": "0.9 per nm²; N bonded to the surface's Ti at 2.52 Å; the search also met a lower product of a reaction, at -4.71 eV in r²SCAN+rVV10; its class is unchecked against measurements", "r²SCAN+rVV10": -0.44, "rev-vdW-DF2": -0.3, "RPBE-D3": -0.16, "HSE06-D3": -0.35, "ωB97M-V": -0.43}, {"member": "SF4", "note": "0.9 per nm²; F bonded to the surface's Ti at 2.17 Å; the search also met a lower product of a reaction, at -1.17 eV in r²SCAN+rVV10; its class is unchecked against measurements", "r²SCAN+rVV10": -0.7, "rev-vdW-DF2": -0.53, "RPBE-D3": -0.35, "HSE06-D3": -0.61, "ωB97M-V": -0.67}, {"member": "SF6", "note": "0.9 per nm²; F bonded to the surface's Ti at 2.52 Å; its class is unchecked against measurements", "r²SCAN+rVV10": -0.36, "rev-vdW-DF2": -0.23, "RPBE-D3": -0.2, "HSE06-D3": -0.33, "ωB97M-V": -0.35}, {"member": "ClF3", "note": "0.9 per nm²; F bonded to the surface's Ti at 2.18 Å; the search also met a lower product of a reaction, at -1.39 eV in r²SCAN+rVV10; its class is unchecked against measurements", "r²SCAN+rVV10": -1.21, "rev-vdW-DF2": -1.1, "RPBE-D3": -0.71, "HSE06-D3": -0.79, "ωB97M-V": -0.72}, {"member": "XeF2", "note": "0.9 per nm²; F bonded to the surface's Ti at 2.17 Å; the search also met a lower product of a reaction, at -1.88 eV in r²SCAN+rVV10; its class is unchecked against measurements", "r²SCAN+rVV10": -0.85, "rev-vdW-DF2": -0.68, "RPBE-D3": -0.56, "HSE06-D3": -0.85, "ωB97M-V": -0.9}], "agreement": {"margin": 0.05, "all methods": {"on_each_member's_sign": {"agree": 6, "disagree": 0, "too_close_to_tell": 1}, "on_each_pair's_order": {"agree": 15, "disagree": 1, "too_close_to_tell": 5}}, "rev-vdW-DF2 against r²SCAN+rVV10": {"on_each_member's_sign": {"agree": 7, "disagree": 0}, "on_each_pair's_order": {"agree": 18, "disagree": 0, "too_close_to_tell": 3}, "mean_difference": 0.127, "mean_absolute_difference_as_percent_of_the_mean_size": 19.5, "mean_absolute_difference_in_changes_between_members_as_percent_of_their_mean_size": 13.1}, "RPBE-D3 against r²SCAN+rVV10": {"on_each_member's_sign": {"agree": 7, "disagree": 0}, "on_each_pair's_order": {"agree": 18, "disagree": 0, "too_close_to_tell": 3}, "mean_difference": 0.28, "mean_absolute_difference_as_percent_of_the_mean_size": 43.0, "mean_absolute_difference_in_changes_between_members_as_percent_of_their_mean_size": 36.5}, "HSE06-D3 against r²SCAN+rVV10": {"on_each_member's_sign": {"agree": 6, "disagree": 0, "too_close_to_tell": 1}, "on_each_pair's_order": {"agree": 18, "disagree": 1, "too_close_to_tell": 2}, "mean_difference": 0.147, "mean_absolute_difference_as_percent_of_the_mean_size": 22.6, "mean_absolute_difference_in_changes_between_members_as_percent_of_their_mean_size": 44.6}, "ωB97M-V against r²SCAN+rVV10": {"on_each_member's_sign": {"agree": 7, "disagree": 0}, "on_each_pair's_order": {"agree": 18, "disagree": 1, "too_close_to_tell": 2}, "mean_difference": 0.11, "mean_absolute_difference_as_percent_of_the_mean_size": 19.1, "mean_absolute_difference_in_changes_between_members_as_percent_of_their_mean_size": 52.4}}}]}